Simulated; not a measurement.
{"solid": "RuO4", "about": "A crystal that was tested as a rival to conductors in their atomic layer deposition. It may be unstable, or no solid at these temperatures. It was relaxed from 2 structures of databases, of which the lowest goes on, with no shaking. No other forms were searched, so this needn't be the lowest or the usual one.", "method": "Plane-wave PAW DFT, with no Hubbard U or spin–orbit coupling. rev-vdW-DF2 made the structures, and the other functionals are single points on those. Each energy had a search for lower electronic states, and is extrapolated to no smearing. optB88-vdW is close kin to rev-vdW-DF2, so their agreement shows little, and RPBE has no dispersion, which leaves layered and molecular crystals strained or unbound. Every functional's thermal terms come from rev-vdW-DF2's harmonic phonons (by phonopy), at a fixed volume, with no electronic, magnetic or configurational entropy. Melting, sublimation and other changes of phase are ignored.", "lab_check": "This sort of solid hasn't been checked against measurements here.", "formation_in_eV_an_atom": {"from": "solid Ru and O₂ as an ideal gas at 1 bar", "static_energy": {"rev-vdW-DF2": -0.747, "r²SCAN+rVV10": -0.676, "optB88-vdW": -0.819, "RPBE": -0.639}, "agreement_on_that": "The methods agree on the sign, and range over 0.18 eV an atom, or 25% of their mean.", "enthalpy_at_298_K": {"rev-vdW-DF2": -0.728, "r²SCAN+rVV10": -0.657, "optB88-vdW": -0.8, "RPBE": -0.62}, "free_energy_at_200_°C": {"rev-vdW-DF2": -0.433, "r²SCAN+rVV10": -0.362, "optB88-vdW": -0.505, "RPBE": -0.325}, "free_energy_at_300_°C": {"rev-vdW-DF2": -0.372, "r²SCAN+rVV10": -0.301, "optB88-vdW": -0.444, "RPBE": -0.264}, "free_energy_at_400_°C": {"rev-vdW-DF2": -0.312, "r²SCAN+rVV10": -0.241, "optB88-vdW": -0.384, "RPBE": -0.204}}, "in_rev-vdW-DF2": {"space_group": "P-43n (218)", "volume_in_Å³_an_atom": 15.79, "shortest_distances_in_Å": {"O–O": 2.769, "O–Ru": 1.697}, "structure": {"cell": {"a_Å": 8.58, "b_Å": 8.58, "c_Å": 8.58, "alpha": 90.0, "beta": 90.0, "gamma": 90.0}, "fractional_positions": "Ru 0.7500 0.5000 0.0000; Ru 0.5000 0.5000 0.5000; Ru 0.5000 0.0000 0.2500; Ru 0.0000 0.2500 0.5000; Ru 0.0000 0.0000 0.0000; Ru 0.2500 0.5000 0.0000; Ru 0.5000 0.0000 0.7500; Ru 0.0000 0.7500 0.5000; O 0.6152 0.8864 0.6362; O 0.1136 0.3638 0.6152; O 0.3864 0.8848 0.8638; O 0.6142 0.3858 0.6142; O 0.8858 0.1142 0.1142; O 0.6152 0.1136 0.3638; O 0.6136 0.1152 0.8638; O 0.1152 0.8638 0.6136; O 0.1142 0.1142 0.8858; O 0.1362 0.6136 0.8848; O 0.8864 0.3638 0.3848; O 0.1362 0.3864 0.1152; O 0.1142 0.8858 0.1142; O 0.3638 0.6152 0.1136; O 0.3848 0.8864 0.3638; O 0.1136 0.6362 0.3848; O 0.3858 0.6142 0.6142; O 0.8848 0.8638 0.3864; O 0.6362 0.6152 0.8864; O 0.3638 0.3848 0.8864; O 0.8638 0.3864 0.8848; O 0.6136 0.8848 0.1362; O 0.3858 0.3858 0.3858; O 0.6142 0.6142 0.3858; O 0.6362 0.3848 0.1136; O 0.8848 0.1362 0.6136; O 0.1152 0.1362 0.3864; O 0.3848 0.1136 0.6362; O 0.8638 0.6136 0.1152; O 0.8864 0.6362 0.6152; O 0.3864 0.1152 0.1362; O 0.8858 0.8858 0.8858"}, "other_forms": [{"space_group": "C2/c (15)", "higher_by_eV_an_atom": 0.0}], "phonons": {"atoms_in_the_supercell": 40, "highest_in_cm⁻¹_with_no_LO–TO_splitting": 951, "zero_point_energy_in_eV_an_atom": 0.072, "entropy_at_298_K_in_J/K_a_mole_of_formula_units": 136.3}}, "Kohn–Sham_gap_in_eV_on_the_k-mesh,_which_can_miss_the_band_edges_or_a_crossing": {"rev-vdW-DF2": 2.43, "r²SCAN+rVV10": 2.63, "optB88-vdW": 2.43, "RPBE": 2.48}, "run_times": ["rev-vdW-DF2 relaxation of a crystal, 2 runs (10 to 40 atoms): 9 to 12 s each on 16 vCPUs (AMD EPYC).", "rev-vdW-DF2 single point, with a search for lower electronic states, 2 runs (10 to 40 atoms): 14 to 15 s each on 16 vCPUs (AMD EPYC).", "r²SCAN+rVV10 single point, with a search for lower electronic states (40 atoms): 62 s on 16 vCPUs (AMD EPYC).", "optB88-vdW single point, with a search for lower electronic states (40 atoms): 14 s on 16 vCPUs (AMD EPYC).", "RPBE single point, with a search for lower electronic states (40 atoms): 11 s on 16 vCPUs (AMD EPYC).", "rev-vdW-DF2 forces for phonopy's finite displacements, in the DFT code (40 atoms): 29 s on 16 vCPUs (AMD EPYC)."]}